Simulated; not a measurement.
{"series": "On the (111) face of a bixbyite oxide, WCl₆ converts the oxide: a metal atom leaves with Cl ligands, and the rest of the reagent stays", "what_changes": "the compound", "about": "These values are gathered from the members' own records, and the series may have further members that aren't given here. A pair of members is compared in the methods that have both. The methods disagree on it if two put it in opposite orders, each by more than any stated margin, and it's otherwise too close to tell if one is within that margin. Signs are counted likewise. A percentage is null where the mean size is within the margin. Agreement between methods doesn't show that they're right.", "quantities": [{"quantity": "the energy of the conversion, in eV", "methods_and_checks": ["A model of a step in thermal atomic layer etching. Materials and reagents are varied systematically, so this pair needn't be a known or workable etch. Each value is the energy of its equation's right side less the left, so a large positive one is a very unfavourable step. What isn't in square brackets is a gas. Each gas is the one written molecule, though some would condense or form dimers, as those of Al and Ga do strongly. A conversion counts from the free reagent and the bare surface, so it includes the binding of all that stays. The merely adsorbed reagent may lie far lower, so a negative value doesn't show that the oxide is etched. Plane-wave PAW DFT, with no zero-point terms. Learned potentials proposed the structures, r²SCAN+rVV10 converged them, and any other method is a single point on those. RPBE has no dispersion term, so can put a state that dispersion binds, as it does a large adsorbed molecule, far too high. This sort of step hasn't been checked against measurements on surfaces. With two or more ligands on the atom, one search alone can miss a far lower form. "], "members": [{"member": "In₂O₃", "note": "[surface] + WCl₆ → [converted surface, 3 Cl] + InCl₃. HSE06-D3(BJ) is less sure here.", "r²SCAN+rVV10": -5.66, "HSE06-D3(BJ)": -6.03, "rev-vdW-DF2": -5.07, "RPBE": -4.79, "ωB97M-V": -6.47}, {"member": "Sc₂O₃", "note": "[surface] + WCl₆ → [converted surface, 3 Cl] + ScCl₃.", "r²SCAN+rVV10": -5.36, "HSE06-D3(BJ)": -5.57, "rev-vdW-DF2": -4.69, "RPBE": -4.4, "ωB97M-V": -5.98}, {"member": "Y₂O₃", "note": "[surface] + WCl₆ → [converted surface, 3 Cl] + YCl₃.", "r²SCAN+rVV10": -7.47, "HSE06-D3(BJ)": -7.67, "rev-vdW-DF2": -6.67, "RPBE": -6.62, "ωB97M-V": -8.15}], "agreement": {"margin": 0.03, "all methods but RPBE": {"on_each_member's_sign": {"agree": 3, "disagree": 0}, "on_each_pair's_order": {"agree": 3, "disagree": 0}}, "all methods": {"on_each_member's_sign": {"agree": 3, "disagree": 0}, "on_each_pair's_order": {"agree": 3, "disagree": 0}}, "HSE06-D3(BJ) against r²SCAN+rVV10": {"on_each_member's_sign": {"agree": 3, "disagree": 0}, "on_each_pair's_order": {"agree": 3, "disagree": 0}, "mean_difference": -0.26, "mean_absolute_difference_as_percent_of_the_mean_size": 4.2, "mean_absolute_difference_in_changes_between_members_as_percent_of_their_mean_size": 8.1}, "rev-vdW-DF2 against r²SCAN+rVV10": {"on_each_member's_sign": {"agree": 3, "disagree": 0}, "on_each_pair's_order": {"agree": 3, "disagree": 0}, "mean_difference": 0.687, "mean_absolute_difference_as_percent_of_the_mean_size": 11.1, "mean_absolute_difference_in_changes_between_members_as_percent_of_their_mean_size": 10.0}, "ωB97M-V against r²SCAN+rVV10": {"on_each_member's_sign": {"agree": 3, "disagree": 0}, "on_each_pair's_order": {"agree": 3, "disagree": 0}, "mean_difference": -0.703, "mean_absolute_difference_as_percent_of_the_mean_size": 11.4, "mean_absolute_difference_in_changes_between_members_as_percent_of_their_mean_size": 9.0}, "RPBE against r²SCAN+rVV10": {"on_each_member's_sign": {"agree": 3, "disagree": 0}, "on_each_pair's_order": {"agree": 3, "disagree": 0}, "mean_difference": 0.893, "mean_absolute_difference_as_percent_of_the_mean_size": 14.5, "mean_absolute_difference_in_changes_between_members_as_percent_of_their_mean_size": 5.2}}}]}